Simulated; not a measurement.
{"formula": "La2CdB10O19", "space_group": "C2", "property": "Bader charges", "method": {"name": "r²SCAN, with Bader's analysis of the density", "program": "our DFT code", "known_error": "In our tests on over 100 crystals, our DFT code's and VASP's mean charges of an element differed by 0.01 e in the median, and by about 0.3 e at most, in perchlorates, where our DFT code's match a calculation with all the electrons."}, "notes": ["Sites are numbered by element in the order of the structure's list, and are given only where an element's atoms differ by 0.05 e or more.", "A Bader charge is not an oxidation state: in a salt it's usually smaller, and in an alloy it also counts how the atoms share the space.", "Our own script averages the atoms' charges, and gives any maximum of the density on a bond between two like atoms of a non-metal or metalloid to those atoms.", "The remaining notes are on the crystal's structure and ground state.", "The gap in r²SCAN is typically 20 to 30% too narrow, by our tests."], "values": {"mean_charges_e": {"La": 2.29, "Cd": 1.45, "B": 2.43, "O": -1.6}, "charges_of_unlike_sites_e": {"O1": -1.6, "O2": -1.58, "O3": -1.62, "O4": -1.61, "O5": -1.62, "O6": -1.6, "O7": -1.61, "O8": -1.61, "O9": -1.52, "O10": -1.61}, "mean_basin_volumes_Å3": {"La": 17.9, "Cd": 15.0, "B": 1.3, "O": 13.7}}, "structure": {"cell": {"a": 11.077, "b": 6.566, "c": 9.066, "beta": 91.43}, "sites": [["La", "4c", 0.1637, 0, 0.6387], ["Cd", "2a", 0, 0.1902, 0], ["B", "4c", 0.0367, 0.6764, 0.3354], ["B", "4c", 0.0653, 0.3081, 0.3721], ["B", "4c", 0.1169, 0.4386, 0.7717], ["B", "4c", 0.1707, 0.9885, 0.288], ["B", "4c", 0.2337, 0.9784, 0.0237], ["O", "2b", 0, 0.2353, 0.5], ["O", "4c", 0.0187, 0.2894, 0.755], ["O", "4c", 0.0687, 0.8768, 0.3609], ["O", "4c", 0.0748, 0.6445, 0.7238], ["O", "4c", 0.1088, 0.5224, 0.3853], ["O", "4c", 0.1451, 0.0042, 0.1294], ["O", "4c", 0.1488, 0.4426, 0.9292], ["O", "4c", 0.1755, 0.188, 0.3606], ["O", "4c", 0.1991, 0.9965, 0.8825], ["O", "4c", 0.219, 0.3758, 0.6829]], "relaxed_in": "r²SCAN", "starting_structure": "a guess, made by putting other elements into another crystal's structure, and relaxing or resizing it with learned potentials"}, "ground_state": {"method": "r²SCAN", "program": "our DFT code", "energy_above_hull_meV_per_atom": 0, "magnetic_order": "none"}, "run_times": {"this_property": ["Our DFT code, r²SCAN single point with Bader charges (32 atoms, 120 k-points): 48 s on 16 vCPUs (Intel Xeon)."]}}